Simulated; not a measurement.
{"series": "Adsorption of compounds of Al on hydroxylated β-Ga₂O₃(010), with 5.8 terminal OH and 5.8 bridging OH per nm²", "what_changes": "the ligands", "about": "These values are gathered from the members' own records, and the series may have further members that aren't given here. A pair of members is compared in the methods that have both. The methods disagree on it if two put it in opposite orders, each by more than any stated margin, and it's otherwise too close to tell if one is within that margin. Signs are counted likewise. A percentage is null where the mean size is within the margin. Agreement between methods doesn't show that they're right.", "quantities": [{"quantity": "adsorption energy, in eV", "methods_and_checks": ["Plane-wave PAW DFT, with one adsorbate in a periodic slab's cell. A learned potential proposed the poses, r²SCAN+rVV10 relaxed the best, and the other functionals took its lowest structure, which they relaxed again on metals and left as it was elsewhere, so another form may be lower in them. Each value is for the lowest structure found in which the adsorbate stays whole, counted from the clean slab and the free adsorbate, and is negative for binding. A member that reacted in every start, or in effect in its lowest structure, is missing. Reactions weren't searched for and no barrier was calculated, so a member with no remark on a lower product may be only metastable too. Members can also differ in their cell, as each one's coverage shows, and unlike surfaces in their slab's thickness and in how fully they're ended."], "members": [{"member": "AlCl3", "note": "0.7 per nm²; Al bonded to the surface's O at 1.88 Å, hydrogen-bonded; counted from a metastable form of the clean slab; counted from the monomer, though its vapour can be largely dimers; the search also met a lower product of a reaction, at -3.16 eV in r²SCAN+rVV10; its class is unchecked against measurements", "r²SCAN+rVV10": -2.66, "rev-vdW-DF2": -2.28, "RPBE-D3": -1.93, "HSE06-D3": -2.63, "ωB97M-V": -2.6}, {"member": "AlMe2Cl", "note": "0.7 per nm²; Al bonded to the surface's O at 1.84 Å, hydrogen-bonded; counted from a metastable form of the clean slab; counted from the monomer, though its vapour can be largely dimers; its class is unchecked against measurements", "r²SCAN+rVV10": -2.04, "rev-vdW-DF2": -1.76, "RPBE-D3": -1.7, "HSE06-D3": -2.04, "ωB97M-V": -2.02}, {"member": "AlMe3", "note": "0.7 per nm²; Al bonded to the surface's O at 1.91 Å; counted from a metastable form of the clean slab; counted from the monomer, though its vapour can be largely dimers; the search also met a lower product of a reaction, at -2.62 eV in r²SCAN+rVV10; its class is unchecked against measurements", "r²SCAN+rVV10": -1.57, "rev-vdW-DF2": -1.31, "RPBE-D3": -1.29, "HSE06-D3": -1.54, "ωB97M-V": -1.53}, {"member": "AlMe2(OiPr)", "note": "0.7 per nm²; Al bonded to the surface's O at 1.86 Å, with 1 Ga–O bond of the slab opened; counted from a metastable form of the clean slab; counted from the monomer, though its vapour can be largely dimers; its class is unchecked against measurements", "r²SCAN+rVV10": -2.23, "rev-vdW-DF2": -1.85, "RPBE-D3": -1.79, "HSE06-D3": -2.1, "ωB97M-V": -2.21}, {"member": "AlEt3", "note": "0.7 per nm²; Al bonded to the surface's O at 1.92 Å; counted from a metastable form of the clean slab; counted from the monomer, though its vapour can be largely dimers; its class is unchecked against measurements", "r²SCAN+rVV10": -1.79, "rev-vdW-DF2": -1.53, "RPBE-D3": -1.58, "HSE06-D3": -1.8, "ωB97M-V": -1.78}], "agreement": {"margin": 0.05, "all methods": {"on_each_member's_sign": {"agree": 5, "disagree": 0}, "on_each_pair's_order": {"agree": 10, "disagree": 0}}, "rev-vdW-DF2 against r²SCAN+rVV10": {"on_each_member's_sign": {"agree": 5, "disagree": 0}, "on_each_pair's_order": {"agree": 10, "disagree": 0}, "mean_difference": 0.312, "mean_absolute_difference_as_percent_of_the_mean_size": 15.2, "mean_absolute_difference_in_changes_between_members_as_percent_of_their_mean_size": 13.7}, "RPBE-D3 against r²SCAN+rVV10": {"on_each_member's_sign": {"agree": 5, "disagree": 0}, "on_each_pair's_order": {"agree": 10, "disagree": 0}, "mean_difference": 0.4, "mean_absolute_difference_as_percent_of_the_mean_size": 19.4, "mean_absolute_difference_in_changes_between_members_as_percent_of_their_mean_size": 45.8}, "HSE06-D3 against r²SCAN+rVV10": {"on_each_member's_sign": {"agree": 5, "disagree": 0}, "on_each_pair's_order": {"agree": 10, "disagree": 0}, "mean_difference": 0.036, "mean_absolute_difference_as_percent_of_the_mean_size": 1.9, "mean_absolute_difference_in_changes_between_members_as_percent_of_their_mean_size": 11.8}, "ωB97M-V against r²SCAN+rVV10": {"on_each_member's_sign": {"agree": 5, "disagree": 0}, "on_each_pair's_order": {"agree": 10, "disagree": 0}, "mean_difference": 0.03, "mean_absolute_difference_as_percent_of_the_mean_size": 1.5, "mean_absolute_difference_in_changes_between_members_as_percent_of_their_mean_size": 4.6}}}]}